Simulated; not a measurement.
{"formula": "CaMoO3(SeO3)", "space_group": "P-1", "property": "band gap", "method": {"name": "HSE06, without phonons or spin–orbit coupling, but for the values that name the coupling", "program": "dft", "known_error": "In our tests on 25 oxides of early transition metals to which it gave 2 to 4 eV, HSE06 missed the measured gap, mostly an edge of absorption, by 0.4 eV on average, and was usually too wide."}, "notes": ["Coordinates of k are in the reciprocal axes of the conventional cell."], "values": {"band_gap_eV": 3.42, "gap_type": "direct", "valence_top_at": "zone-boundary point k = (0.5, 0.5, 0.5)", "conduction_bottom_at": "zone-boundary point k = (0.5, 0.5, 0.5)", "least_direct_gap_eV": 3.42, "band_gap_with_spin_orbit_eV": 3.41}, "structure": {"cell": {"a": 6.659, "b": 7.121, "c": 10.443, "alpha": 80.35, "beta": 77.92, "gamma": 89.06}, "sites": [["Ca", "2i", 0.1551, 0.2126, 0.1616], ["Ca", "2i", 0.2549, 0.359, 0.4905], ["Mo", "2i", 0.324, 0.0394, 0.8016], ["Mo", "2i", 0.3358, 0.536, 0.8024], ["Se", "2i", 0.1347, 0.6913, 0.2122], ["Se", "2i", 0.2194, 0.8581, 0.5203], ["O", "2i", -0.0001, 0.8962, 0.1954], ["O", "2i", 0.0095, 0.4778, 0.8304], ["O", "2i", 0.025, 0.1841, 0.394], ["O", "2i", 0.0814, 0.6218, 0.3791], ["O", "2i", 0.2174, 0.7814, 0.8283], ["O", "2i", 0.2792, 0.072, 0.9641], ["O", "2i", 0.3024, 0.0335, 0.5959], ["O", "2i", 0.3262, 0.4357, 0.9637], ["O", "2i", 0.3401, 0.6527, 0.5809], ["O", "2i", 0.3578, 0.3116, 0.7232], ["O", "2i", 0.4061, 0.3854, 0.2494], ["O", "2i", 0.4192, 0.0152, 0.2292]], "relaxed_in": "r²SCAN", "starting_structure": "a guess, made by putting other elements into another crystal's structure, and relaxing or resizing it with learned potentials"}, "ground_state": {"method": "r²SCAN", "program": "dft", "energy_above_hull_meV_per_atom": 0, "band_gap_eV": 2.46, "magnetic_order": "none"}, "notes_on_the_results": {"notes": ["The conduction bands are as low at the zone-boundary point k = (0, 0.5, 0), to within 0.01 eV.", "The gap with spin–orbit coupling is HSE06's, less the 0.01 eV that the coupling takes from the gap in r²SCAN on this structure."]}, "run_times": {"this_property": ["HSE06 single point with band energies (36 atoms, 24 k-points, bands at 5 k-points): 40 s on 32 vCPUs (AMD EPYC).", "r²SCAN+SOC single point with band energies (36 atoms, 24 k-points, with a search for the band edges over many further k-points): 40 s on 16 vCPUs (AMD EPYC).", "Together these used 32 vCPU-minutes.", "Of these, the runs added for a study of the band edges with spin–orbit coupling (methods run: r²SCAN+SOC) used 11 vCPU-minutes.", "A calculation may also rest on runs that weren't added for it."]}}